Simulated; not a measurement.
{"formula": "Mn4P6N12S", "space_group": "I-43m", "property": "surface energy and band edges", "of": {"face": "(1 1 0)", "terminations": ["Mn2N2S, with 2 P at 1.47 Å beneath it as cut", "2 P, with 3 N at 0.17 Å beneath it as cut"]}, "method": {"name": "r²SCAN on a slab, with HSE06 for the band edges that are marked so", "program": "dft"}, "notes": ["The cut breaks 4.1 Mn–N (2.11 Å), 4.1 P–N (1.63 Å) and 2.0 Mn–S (2.40 Å) bonds per nm², for the two new faces together.", "The slab's two sides differ, so its energy and stress are their means, and any pair of numbers is in the order of the terminations.", "The slab is bare and stoichiometric. A learned potential (PET-OMat) chose its cut and starting positions, from which r²SCAN relaxed it, with its middle held.", "The remaining notes are on the crystal's structure and ground state.", "r²SCAN can choose the wrong magnetic order, or give one to a crystal that really has none."], "caution": "Some of these results are doubtful; see the notes after them.", "values": {"mean_surface_energy_J_per_m2": null, "ionisation_energy_eV": null, "electron_affinity_eV": null}, "structure": {"cell": {"a": 8.31}, "sites": [["Mn", "8c", 0.1669, 0.1669, 0.1669], ["P", "12d", 0.25, 0.5, 0], ["N", "24g", 0.1424, 0.1424, 0.4182], ["S", "2a", 0, 0, 0]], "relaxed_in": "r²SCAN", "starting_structure": "a guess, made by putting other elements into another crystal's structure, and relaxing or resizing it with learned potentials", "slab": {"atoms": 69, "thickness_A": 17.6, "surface_cell": {"a": 7.2, "b": 7.2, "gamma": 109.5}}}, "ground_state": {"method": "r²SCAN", "program": "dft", "energy_above_hull_meV_per_atom": 0, "magnetic_order": "antiferromagnetic"}, "notes_on_the_results": {"notes": ["The slab, or the cell that it's set against, may not have kept the crystal's state of spins and orbitals, since the slab has under a quarter of that cell's gap. So its figures are unreliable, and none is given as a value.", "The remaining notes are on the crystal's structure and ground state.", "Without a U, the gap in r²SCAN of a compound with moments on an open d shell can be several times too narrow."], "on_the_method": {"known_error": "None applies, since it gives no value."}}, "run_times": {"this_property": ["The learned potential PET-OMat, first guess at the structure, which DFT may not use (23 atoms): 9 s on 4 vCPUs (Intel Xeon).", "The learned potential PET-OMat, screening and relaxations of candidate slabs, 4 runs: from 80 s (at most 96 atoms, 1 face) to 7.5 min (at most 200 atoms, 4 faces) on 16 vCPUs, summing to 19 min.", "r²SCAN single point, 20 runs (spin-polarised): from 26 s (23 atoms, 96 k-points) to 25 min (138 atoms, 40 k-points, cell with vacuum) on 16 vCPUs, summing to 81 min.", "r²SCAN single point, 3 runs (23 atoms, spin-polarised): from 27 s (54 k-points) to 33 s (45 k-points) on 4 vCPUs (AMD EPYC), summing to 87 s.", "r²SCAN relaxation in a fixed cell, 7 runs (spin-polarised, cell with vacuum): from 69 s (69 atoms, 4 k-points, 11 steps) to 5.0 min (138 atoms, 8 k-points, 8 steps) on 16 vCPUs (AMD EPYC), summing to 18 min.", "r²SCAN single point with band energies, 2 runs (spin-polarised, cell with vacuum): 2.5 min (69 atoms, 16 k-points, bands at 20 k-points) and 6.2 min (138 atoms, 12 k-points, bands at 14 k-points) on 16 vCPUs (AMD EPYC).", "r²SCAN single point with band energies (23 atoms, 3×3×3 k-mesh, bands at 1 k-point, spin-polarised): 13 s on 4 vCPUs (AMD EPYC).", "HSE06 single point with band energies (23 atoms, 3×3×3 k-mesh, bands at 3 k-points, spin-polarised): 47 s on 16 vCPUs (AMD EPYC).", "HSE06 single point, 3 runs (spin-polarised, cell with vacuum): from 3.1 min (46 atoms, 9 k-points) to 13 min (92 atoms, 6 k-points) on 16 vCPUs (AMD EPYC), summing to 25 min.", "Together these used 41 vCPU-hours.", "These runs were for 4 cuts of its faces together."]}}